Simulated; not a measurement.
{"formula": "MgIr4Si6", "space_group": "I-42m", "property": "plasma frequency and Fermi velocity", "method": {"name": "r²SCAN", "program": "The DFT code and BoltzTraP2 26.3.1", "known_error": "In our tests on 28 metals, its plasma frequencies missed the measured ones by 13% in the median and were mostly too high, most of all in the magnets Fe and FeSn, at 1.7 and 2.6 times the measured."}, "notes": ["BoltzTraP2 interpolated the bands from 114 irreducible k-points. The sums over the Fermi surface are at 300 K, without spin–orbit coupling. The plasma frequency is Drude's, unscreened. All electrons are taken to have one mean free path λ, which isn't calculated. Correlations that make electrons heavier are left out."], "values": {"plasma_frequency_eV": 3.22, "rms_fermi_velocity_1e5_m_per_s": 7.44, "resistivity_times_mean_free_path_1e-16_ohm_m2": 36.0, "lowest_plasma_frequency_eV": 1.69, "highest_plasma_frequency_eV": 3.76, "resistivity_times_mean_free_path_along_best_axis_1e-16_ohm_m2": 26.3, "resistivity_times_mean_free_path_along_worst_axis_1e-16_ohm_m2": 138}, "structure": {"cell": {"a": 6.312, "c": 8.802}, "sites": [["Mg", "2a", 0, 0, 0], ["Ir", "8i", 0.1925, 0.1925, 0.4161], ["Si", "4c", 0, 0.5, 0], ["Si", "8i", 0.1561, 0.1561, 0.7012]], "relaxed_in": "r²SCAN", "starting_structure": "a guess, made by putting other elements into a known structure and scaling its cell"}, "ground_state": {"method": "r²SCAN", "program": "dft", "energy_above_hull_meV_per_atom": 74, "magnetic_order": "none"}, "notes_on_the_results": {"notes": ["The plasma frequency is 3.76 eV in the ab plane and 1.69 along c, with a root mean square of 3.22. On their own k-mesh, these sums have 0.11 states per eV and atom at the Fermi level.", "The resistivity times λ is 26.3 × 10⁻¹⁶ Ω m² in the ab plane and 138 along c, with a harmonic mean of 36.0."]}, "run_times": {"this_property": ["r²SCAN single point with band energies (11 atoms, 7×7×7 k-mesh, bands at 50 k-points): 24 s on 4 vCPUs (AMD EPYC).", "r²SCAN single point with band energies, 2 runs (11 atoms, 7×7×7 k-mesh): 12 s (bands at 114 k-points) and 21 s (bands at 320 k-points) on 16 vCPUs (AMD EPYC).", "BoltzTraP2, band interpolation and Boltzmann transport, 2 runs (11 atoms, 3 bands): 6 s (50 irreducible k-points) and 6 s (114 irreducible k-points) on 4 vCPUs (AMD EPYC).", "Together these used 11 vCPU-minutes."]}}